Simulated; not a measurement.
{"series": "Adsorption of thiophene on bare oxides", "what_changes": "the oxide", "about": "These values are gathered from the members' own records, and the series may have further members that aren't given here. A pair of members is compared in the methods that have both. The methods disagree on it if two put it in opposite orders, each by more than any stated margin, and it's otherwise too close to tell if one is within that margin. Signs are counted likewise. A percentage is null where the mean size is within the margin. Agreement between methods doesn't show that they're right.", "quantities": [{"quantity": "adsorption energy, in eV", "methods_and_checks": ["Plane-wave PAW DFT, with one adsorbate in a periodic slab's cell. A learned potential proposed the poses, r²SCAN+rVV10 relaxed the best, and the other functionals took its lowest structure, which they relaxed again on metals and left as it was elsewhere, so another form may be lower in them. Each value is for the lowest structure found in which the adsorbate stays whole, counted from the clean slab and the free adsorbate, and is negative for binding. A member that reacted in every start, or in effect in its lowest structure, is missing. Reactions weren't searched for and no barrier was calculated, so a member with no remark on a lower product may be only metastable too. Members can also differ in their cell, as each one's coverage shows, and unlike surfaces in their slab's thickness and in how fully they're ended."], "members": [{"member": "bare α-Al₂O₃(0001)", "note": "0.7 per nm²; C bonded to the surface's Al at 2.26 Å; its class is unchecked against measurements", "r²SCAN+rVV10": -1.07, "rev-vdW-DF2": -0.94, "RPBE-D3": -0.96, "HSE06-D3": -1.22, "ωB97M-V": -1.11}, {"member": "bare anatase TiO₂(101)", "note": "0.9 per nm²; S bonded to the surface's Ti at 2.88 Å; its class is unchecked against measurements", "r²SCAN+rVV10": -0.68, "rev-vdW-DF2": -0.56, "RPBE-D3": -0.57, "HSE06-D3": -0.85, "ωB97M-V": -0.72}, {"member": "bare Cu₂O(111)", "note": "0.8 per nm²; C bonded to the surface's Cu at 2.07 Å; counted from another form of the clean slab, 0.11 eV below its first in r²SCAN+rVV10; its class is unchecked against measurements", "r²SCAN+rVV10": -1.39, "rev-vdW-DF2": -1.15, "RPBE-D3": -1.44, "HSE06-D3": -1.48, "ωB97M-V": -1.43}, {"member": "bare α-MoO₃(010)", "note": "0.8 per nm²; no bond to the surface; its class is unchecked against measurements; its own record has a doubt", "r²SCAN+rVV10": -0.36, "rev-vdW-DF2": -0.3, "RPBE-D3": -0.32, "HSE06-D3": -0.39}, {"member": "bare monoclinic HfO₂(-111)", "note": "0.8 per nm²; S bonded to the surface's Hf at 3.07 Å; its class is unchecked against measurements", "r²SCAN+rVV10": -1.07, "rev-vdW-DF2": -0.87, "RPBE-D3": -0.83, "HSE06-D3": -1.18, "ωB97M-V": -1.17}, {"member": "bare monoclinic WO₃(001)", "note": "0.9 per nm²; S bonded to the surface's W at 3.02 Å; its class is unchecked against measurements", "r²SCAN+rVV10": -0.81, "rev-vdW-DF2": -0.65, "RPBE-D3": -0.65, "HSE06-D3": -0.88, "ωB97M-V": -0.81}], "agreement": {"margin": 0.05, "all methods": {"on_each_member's_sign": {"agree": 6, "disagree": 0}, "on_each_pair's_order": {"agree": 13, "disagree": 1, "too_close_to_tell": 1}}, "rev-vdW-DF2 against r²SCAN+rVV10": {"on_each_member's_sign": {"agree": 6, "disagree": 0}, "on_each_pair's_order": {"agree": 14, "disagree": 0, "too_close_to_tell": 1}, "mean_difference": 0.152, "mean_absolute_difference_as_percent_of_the_mean_size": 16.9, "mean_absolute_difference_in_changes_between_members_as_percent_of_their_mean_size": 17.8}, "RPBE-D3 against r²SCAN+rVV10": {"on_each_member's_sign": {"agree": 6, "disagree": 0}, "on_each_pair's_order": {"agree": 14, "disagree": 0, "too_close_to_tell": 1}, "mean_difference": 0.102, "mean_absolute_difference_as_percent_of_the_mean_size": 13.2, "mean_absolute_difference_in_changes_between_members_as_percent_of_their_mean_size": 27.5}, "HSE06-D3 against r²SCAN+rVV10": {"on_each_member's_sign": {"agree": 6, "disagree": 0}, "on_each_pair's_order": {"agree": 13, "disagree": 0, "too_close_to_tell": 2}, "mean_difference": -0.103, "mean_absolute_difference_as_percent_of_the_mean_size": 11.5, "mean_absolute_difference_in_changes_between_members_as_percent_of_their_mean_size": 14.6}, "ωB97M-V against r²SCAN+rVV10": {"on_each_member's_sign": {"agree": 5, "disagree": 0}, "on_each_pair's_order": {"agree": 9, "disagree": 0, "too_close_to_tell": 1}, "mean_difference": -0.044, "mean_absolute_difference_as_percent_of_the_mean_size": 4.4, "mean_absolute_difference_in_changes_between_members_as_percent_of_their_mean_size": 11.9}}}]}